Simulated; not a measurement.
{"formula": "Cu3InS4", "space_group": "I-42m", "property": "plasma frequency and Fermi velocity", "method": {"name": "r²SCAN", "program": "The DFT code and BoltzTraP2 26.3.1", "known_error": "In our tests on 28 metals, its plasma frequencies missed the measured ones by 13% in the median and were mostly too high, most of all in the magnets Fe and FeSn, at 1.7 and 2.6 times the measured."}, "notes": ["BoltzTraP2 interpolated the bands from 153 irreducible k-points. The sums over the Fermi surface are at 300 K, without spin–orbit coupling. The plasma frequency is Drude's, unscreened. All electrons are taken to have one mean free path λ, which isn't calculated. Correlations that make electrons heavier are left out."], "caution": "The crystal's structure or ground state is in some doubt; see the notes after the results.", "values": {"plasma_frequency_eV": 3.58, "rms_fermi_velocity_1e5_m_per_s": 3.5, "resistivity_times_mean_free_path_1e-16_ohm_m2": 15.0, "lowest_plasma_frequency_eV": 3.42, "highest_plasma_frequency_eV": 3.87, "resistivity_times_mean_free_path_along_best_axis_1e-16_ohm_m2": 13.3, "resistivity_times_mean_free_path_along_worst_axis_1e-16_ohm_m2": 16.0}, "structure": {"cell": {"a": 5.351, "c": 10.693}, "sites": [["Cu", "2a", 0, 0, 0], ["Cu", "4d", 0, 0.5, 0.25], ["In", "2b", 0, 0, 0.5], ["S", "8i", 0.2322, 0.2322, 0.1333]], "relaxed_in": "r²SCAN", "starting_structure": "a guess, made by putting other elements into another crystal's structure, and relaxing or resizing it with learned potentials"}, "ground_state": {"method": "r²SCAN", "program": "dft", "energy_above_hull_meV_per_atom": 3, "magnetic_order": "none"}, "notes_on_the_results": {"notes": ["The plasma frequency is 3.42 eV in the ab plane and 3.87 along c, with a root mean square of 3.58. On their own k-mesh, these sums have 0.77 states per eV and atom at the Fermi level.", "The resistivity times λ is 16.0 × 10⁻¹⁶ Ω m² in the ab plane and 13.3 along c, with a harmonic mean of 15.0.", "The remaining notes are on the crystal's structure and ground state.", "Learned potentials relaxed some other structures of this formula and put them higher, and DFT didn't calculate them, so one may still be lower."]}, "run_times": {"this_property": ["r²SCAN single point with band energies, 2 runs (8 atoms, 288 k-points): 23 s (bands at 50 k-points) and 39 s (bands at 153 k-points) on 4 vCPUs (AMD EPYC).", "r²SCAN single point with band energies (8 atoms, 288 k-points, bands at 320 k-points): 20 s on 16 vCPUs (AMD EPYC).", "BoltzTraP2, band interpolation and Boltzmann transport, 2 runs (8 atoms, 4 bands): 3 s (50 irreducible k-points) and 3 s (153 irreducible k-points) on 4 vCPUs (AMD EPYC).", "Together these used 9.9 vCPU-minutes."]}}